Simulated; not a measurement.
{"property": "local vibrational modes of a defect", "host": "bixbyite Y₂O₃", "formula": "Y2O3", "defect": "N on a site of O paired with a vacancy of Y", "symbol": "N_O–v_Y", "charge": "+1", "space_group_of_the_host": "Ia-3", "series": ["Local modes of N on a site of O paired with another defect, in bixbyite Y₂O₃", "Local modes of N_O–v_Y in bixbyite Y₂O₃, by charge", "Local modes of N_O–v_Y(+1) across hosts"], "method": "Every value is calculated by DFT, and not measured, in the plane-wave PAW program VASP 6.6.1, and is in the meta-GGA r²SCAN unless it's under another method's name. The cell has 80 sites, on the lattice of r²SCAN in our DFT code, with one mean-value k-point, a cutoff of 500 eV and the PAW files N_GW_new, O_GW_new and Y_sv. Its charge has a uniform background, and its forces no correction for that. Each run began with a rough one in PBEsol, from neutral atoms, whose mismatch in charge can set off a BRMIX warning there. The form and spin that it starts from were the lowest at this charge in HSE06, in a search of many sites, shapes and spins in our DFT code, on an earlier build, in which this charge is stable for some Fermi levels. That leaves out states whose carrier spreads into the host's bands. Such a search misses a lower form in about 4% of cases. r²SCAN relaxed that start, and moved the light atom (N#1) by ±0.02 Å along three axes. The other force constants began as the perfect supercell's in r²SCAN, with guessed springs for new bonds. Those that a local mode needs were then calculated, by further moves along it, until at least 95% of it lay along calculated moves. That analysis is by our own code. To compare methods, the screened hybrid HSE06 and the GGAs PBEsol and RPBE were each set to relax the defect in that cell, and to move it there along the highest of those modes, up to three (only the highest of a degenerate set), allowing for a small change in their shape. All keep that one lattice. Each method's own would change its values. There is no dispersion term, spin–orbit coupling, temperature or zero-point expansion of the lattice.", "lab_check": "For modes of heavier atoms, r²SCAN passed a check against 45 measured lines in semiconductors, with none in an oxide. It found no mode for one. Its harmonic values of the rest were 2.0% off on average and 9% at worst, and its changes between defects in one host were 8% off, with the right sign in 269 of the 270 that were over 3%. HSE06 was about 2% off, and PBEsol and RPBE 3 to 4% too low. Over both H and heavier atoms, 45 isotope shifts were 4.6% off. Most of the measured lines were read in abstracts, reviews and tables, and no mode in a gap of the host's bands was among them.", "known_error": "In 95 defects in oxides, nitrides and other crystals with wide gaps, a cell of about twice this size changed local modes by 0.5% on average and 2.6% at most, but for one that relaxed otherwise. A 2×2×2 k-mesh changed those of about 120 defects by 0.2% on average and 3% at most. Harder PAW files at 950 eV changed 115 defects' modes by 0.5% on average and 7% at most. Moving every atom changed three defects' by at most 0.2%. A mode near a band's edge can count as local in one cell and not in another, and one can be missed if it's weakly localised, above all in a gap, or if it lies mostly on a displaced neighbour. Under 1,000 cm⁻¹ HSE06's values, which come from its forces, are now and then rough. ", "definitions": "A local mode here lies outside the perfect crystal's phonon bands (over 1% above their top, or in a gap and 2.5% clear of them), and has at least 30% of its kinetic energy on the light atoms and their neighbours. The defect's other atoms may have modes of their own, which are given apart, and only where they were calculated and lie over 2% above the bands. The point group is that of the atoms within about 3 Å of the defect, to 0.05 Å. Modes that it makes degenerate are given as one, at their mean, since the cell's shape and its k-points can split them, and can lower the point group too. Wavenumbers are harmonic unless they're called anharmonic, and are for each element's commonest isotope. Whether a mode shows in infrared absorption or Raman scattering isn't calculated. A light atom's force constants and own wavenumbers are with every other atom held, along its three principal axes, and aren't lines of a spectrum. Its quartiles are those of the wavenumbers among which its kinetic energy along that axis is shared once all atoms move. Inside the host's bands these are rough, since they rest mostly on the perfect crystal's force constants, and are no sharp lines. A small v is a vacancy.", "structure_in_r²SCAN": {"shape": "One N lies between the sites, with 2 O at 1.37 to 1.38 Å and 2 Y at 2.86 to 2.92 Å. A 6-fold site of Y is empty, 1.45 Å from the N. A 4-fold site of O is empty, 2.53 Å from the N. The two empty sites are 2.27 Å apart.", "point_group": "C1", "atoms_Å": {"N#1": "0.000 0.000 0.000", "O#2": "-0.245 -1.282 0.401", "O#3": "1.266 0.407 0.357", "Y#4": "0.438 2.217 1.760", "Y#5": "-2.188 -0.741 1.787"}, "largest_force_left_eV/Å": 0.004}, "electrons_in_r²SCAN": {"net_spin_μB": 1, "moments_in_the_atoms'_spheres_μB": {"N#1": 0.51, "O#2": 0.12, "O#3": 0.12}, "least_gap_within_one_spin_at_the_k_point_eV": 2.51, "energies_of_other_net_spins_above_it_unrelaxed_eV": {"3 μB": 3.87}}, "top_of_the_host's_phonon_bands_in_r²SCAN": "619 cm⁻¹, from the force constants of a perfect cell of 160 sites. Those lack the long-range field of the longest longitudinal optical waves, which may lie higher, or in a gap. Without that field a gap among the optical bands can also close, and a mode in it then isn't listed.", "local_modes": [{"r²SCAN_wavenumber_cm⁻¹": 1061, "degeneracy": 1, "lies": "71% above the host's phonon bands", "shares_of_its_kinetic_energy": {"N#1": 0.56, "O#2": 0.25, "O#3": 0.19}, "moves_for_a_longest_of_1": {"N#1": "-0.62 0.64 -0.45", "O#2": "0.06 -0.57 0.23", "O#3": "0.51 -0.01 0.20"}, "changes_of_bonds_with_those_moves": {"N#1–O#2": 1.22, "N#1–O#3": 1.01, "N#1–Y#4": -0.13}, "direction_of_N#1's_move": "9° from a ⟨111⟩ direction", "isotopes_in_r²SCAN": [{"change": "¹⁵N in place of ¹⁴N at N#1", "wavenumber_cm⁻¹": 1041, "shift_cm⁻¹": -19.8}], "by_method_cm⁻¹": {"r²SCAN": 1061, "HSE06": 1126, "PBEsol": 1052, "RPBE": 1023}, "methods'_range_as_%_of_their_mean": 9.8}, {"r²SCAN_wavenumber_cm⁻¹": 848, "degeneracy": 1, "lies": "37% above the host's phonon bands", "motion": "N#1 moves to and fro between O#2 and O#3, lengthening one distance as it shortens the other: an asymmetric stretch.", "shares_of_its_kinetic_energy": {"N#1": 0.58, "O#3": 0.2, "O#2": 0.17}, "moves_for_a_longest_of_1": {"N#1": "-0.72 -0.69 -0.02", "O#2": "0.09 0.48 -0.11", "O#3": "0.53 0.09 0.12"}, "changes_of_bonds_with_those_moves": {"N#1–O#2": -1.27, "N#1–O#3": 1.41, "N#1–Y#4": 0.67, "N#1–Y#5": -0.72}, "direction_of_N#1's_move": "2° from a ⟨110⟩ direction", "isotopes_in_r²SCAN": [{"change": "¹⁵N in place of ¹⁴N at N#1", "wavenumber_cm⁻¹": 832, "shift_cm⁻¹": -16.6}], "by_method_cm⁻¹": {"r²SCAN": 848, "HSE06": 954, "PBEsol": 876, "RPBE": 814}, "methods'_range_as_%_of_their_mean": 16.1}, {"r²SCAN_wavenumber_cm⁻¹": 638, "degeneracy": 1, "lies": "3% above the host's phonon bands, but so near them that the longest longitudinal optical waves, which the cell lacks, may reach it", "shares_of_its_kinetic_energy": {"O#3": 0.42, "O#2": 0.4, "N#1": 0.11}, "moves_for_a_longest_of_1": {"N#1": "0.34 -0.36 0.23", "O#2": "-0.82 -0.53 -0.03", "O#3": "0.48 0.88 -0.07"}, "changes_of_bonds_with_those_moves": {"N#1–O#2": 0.3, "N#1–O#3": 0.41}, "isotopes_in_r²SCAN": [{"change": "¹⁵N in place of ¹⁴N at N#1", "wavenumber_cm⁻¹": 635, "shift_cm⁻¹": -2.4}], "by_method_cm⁻¹": {"r²SCAN": 638, "HSE06": 663, "PBEsol": 627, "RPBE": 619}, "methods'_range_as_%_of_their_mean": 6.9}], "modes_above_the_bands_on_the_defect's_other_atoms": [{"r²SCAN_wavenumber_cm⁻¹": 653, "atom_with_the_largest_share": "O (58%), 3.9 Å from the nearest light atom, with Y at 2.12 Å, Y at 2.14 Å and Y at 2.21 Å"}], "light_atoms_in_r²SCAN": [{"atom": "N#1", "neighbours_Å": {"O#2": 1.365, "O#3": 1.377, "Y#4": 2.864, "Y#5": 2.92}, "principal_axes": [{"axis": "0.63 -0.64 0.45", "force_constant_eV/Å²": 35.7, "own_wavenumber_cm⁻¹": 832, "quartiles_cm⁻¹": [210, 1060, 1060]}, {"axis": "-0.71 -0.70 -0.01", "force_constant_eV/Å²": 23.2, "own_wavenumber_cm⁻¹": 671, "quartiles_cm⁻¹": [240, 850, 850]}, {"axis": "-0.32 0.31 0.90", "force_constant_eV/Å²": 2.18, "own_wavenumber_cm⁻¹": 206, "quartiles_cm⁻¹": [170, 200, 210]}]}], "bonds_by_method_Å": {"mean from N#1 to O#2 and O#3": {"r²SCAN": 1.371, "HSE06": 1.353, "PBEsol": 1.365, "RPBE": 1.383}}, "host_crystal": {"primitive_cell_Å": ["5.3045 5.3045 5.3045", "5.3045 -5.3045 -5.3045", "-5.3045 5.3045 -5.3045"], "supercell_matrices": {"80 sites": [[1, 0, 1], [0, 1, 1], [-1, -1, 0]]}}, "run_times": ["r²SCAN relaxation, force constants and local modes, in VASP, in the small cell (79 atoms): 13,718 s on 16 vCPUs (AMD EPYC).", "HSE06 relaxation and displacements, in VASP, in the small cell (79 atoms): 10,157 s on 32 vCPUs (AMD EPYC).", "PBEsol relaxation and displacements, in VASP, in the small cell (79 atoms): 1,760 s on 16 vCPUs (Intel Xeon).", "RPBE relaxation and displacements, in VASP, in the small cell (79 atoms): 1,824 s on 16 vCPUs (AMD EPYC).", "r²SCAN single point at another spin, in VASP, in the small cell (79 atoms): 261 s on 16 vCPUs (AMD EPYC)."]}